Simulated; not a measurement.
{"series": "Ideal strengths of NbAs-type NbP", "what_changes": "the load", "about": "These values are gathered from the members' own records, and the series may have further members that aren't given here. A pair of members is compared in the methods that have both. The methods disagree on it if two put it in opposite orders, each by more than any stated margin, and it's otherwise too close to tell if one is within that margin. Signs are counted likewise. A percentage is null where the mean size is within the margin. Agreement between methods doesn't show that they're right.", "quantities": [{"quantity": "the peak stress, in GPa", "methods_and_checks": [{"for": ["tension along [0 0 1]", "tension along [1 0 0]", "tension along [1 1 0]"], "about": "The ideal strength is the first peak of the true stress against the engineering strain, along a path that keeps the cell's periodicity and the symmetry that the load leaves. It is an upper bound for a crystal with no defects, and real ones usually fail far below it. Each functional followed its own path in VASP 6.6.1 (a patched build). On the cases calculated so far, the main method missed its check against published measurements, most of them taken from abstracts or at second hand: the limit in tension should be at least the strength of the best whiskers, nanowires and sheets, and was 2.4 times that at the median of 31 axes. But it was over 10% below in 5, mostly fcc metals along [1 1 0], whose measurements are themselves doubtful. Over all, the order was right in 84% of the pairs whose measurements differ by over 30%."}, {"for": ["shear on (0 0 1) along [0 1 0]", "shear on (0 0 1) along [1 1 0]", "shear on (0 1 0) along [1 0 0]"], "about": "The ideal strength is the first peak of the true stress against the engineering strain, along a path that keeps the cell's periodicity and the symmetry that the load leaves. It is an upper bound for a crystal with no defects, and real ones usually fail far below it. Each functional followed its own path in VASP 6.6.1 (a patched build). On the cases calculated so far, the main method missed its check against published measurements, most of them taken from abstracts or at second hand: a crystal's lowest limit in shear differed from the stress at an indenter's first pop-in by 38% (1.9 GPa) at the median of 22 crystals, and was the higher in 12, and the order was right in 83% of the pairs whose measurements differ by over 30%."}], "members": [{"member": "tension along [0 0 1]", "r2SCAN": 36.7, "PBEsol": 37.3, "RPBE": 33.0}, {"member": "tension along [1 0 0]", "note": "In r²SCAN the path becomes unstable at about 23.0% strain and 37.5 GPa, which is 91% of its highest stress, by a soft phonon at q = (0.5, 0.5, 0). Beyond that the crystal would leave this path. It may fail there, or turn into a less symmetric form that carries more, which wasn't followed.", "r2SCAN": 41.3, "PBEsol": 40.2, "RPBE": 37.2}, {"member": "tension along [1 1 0]", "note": "In r²SCAN the path becomes unstable at very roughly 13.5% strain and 30.9 GPa, which is 90% of its highest stress, by a long elastic wave that runs along about (1, 0, 0) in x, y and z and moves the atoms along (0, 0, 1). The tests place it only between 30.0 and 32.4 GPa. Beyond that the crystal would leave this path. It may fail there, or turn into a less symmetric form that carries more, which wasn't followed.", "r2SCAN": 34.2, "PBEsol": 36.5, "RPBE": 31.6}, {"member": "shear on (0 0 1) along [0 1 0]", "r2SCAN": 18.6, "PBEsol": 17.8, "RPBE": 16.7}, {"member": "shear on (0 0 1) along [1 1 0]", "r2SCAN": 17.3, "PBEsol": 17.1, "RPBE": 15.8}, {"member": "shear on (0 1 0) along [1 0 0]", "note": "In r²SCAN the path becomes unstable at very roughly 14.8% strain and 22.4 GPa, which is 87% of its highest stress, by a long elastic wave that runs along about (0, -1, 0) in x, y and z and moves the atoms along (0.8, 0, 0.6), or else by a phonon at Γ, which is imaginary in the same test. The tests place it only between 21.7 and 24.5 GPa. Beyond that the crystal would leave this path. It may fail there, or turn into a less symmetric form that carries more, which wasn't followed.", "r2SCAN": 25.8, "PBEsol": 27.4, "RPBE": 23.9}], "agreement": {"margin": 0.2, "all methods": {"on_each_member's_sign": {"agree": 6, "disagree": 0}, "on_each_pair's_order": {"agree": 15, "disagree": 0}}, "PBEsol against r2SCAN": {"on_each_member's_sign": {"agree": 6, "disagree": 0}, "on_each_pair's_order": {"agree": 15, "disagree": 0}, "mean_difference": 0.4, "mean_absolute_difference_as_percent_of_the_mean_size": 3.8, "mean_absolute_difference_in_changes_between_members_as_percent_of_their_mean_size": 13.7}, "RPBE against r2SCAN": {"on_each_member's_sign": {"agree": 6, "disagree": 0}, "on_each_pair's_order": {"agree": 15, "disagree": 0}, "mean_difference": -2.62, "mean_absolute_difference_as_percent_of_the_mean_size": 9.0, "mean_absolute_difference_in_changes_between_members_as_percent_of_their_mean_size": 10.5}}}, {"quantity": "the strain at the peak, in per cent", "methods_and_checks": [{"for": ["tension along [0 0 1]", "tension along [1 0 0]", "tension along [1 1 0]"], "about": "The ideal strength is the first peak of the true stress against the engineering strain, along a path that keeps the cell's periodicity and the symmetry that the load leaves. It is an upper bound for a crystal with no defects, and real ones usually fail far below it. Each functional followed its own path in VASP 6.6.1 (a patched build). On the cases calculated so far, the main method missed its check against published measurements, most of them taken from abstracts or at second hand: the limit in tension should be at least the strength of the best whiskers, nanowires and sheets, and was 2.4 times that at the median of 31 axes. But it was over 10% below in 5, mostly fcc metals along [1 1 0], whose measurements are themselves doubtful. Over all, the order was right in 84% of the pairs whose measurements differ by over 30%."}, {"for": ["shear on (0 0 1) along [0 1 0]", "shear on (0 0 1) along [1 1 0]", "shear on (0 1 0) along [1 0 0]"], "about": "The ideal strength is the first peak of the true stress against the engineering strain, along a path that keeps the cell's periodicity and the symmetry that the load leaves. It is an upper bound for a crystal with no defects, and real ones usually fail far below it. Each functional followed its own path in VASP 6.6.1 (a patched build). On the cases calculated so far, the main method missed its check against published measurements, most of them taken from abstracts or at second hand: a crystal's lowest limit in shear differed from the stress at an indenter's first pop-in by 38% (1.9 GPa) at the median of 22 crystals, and was the higher in 12, and the order was right in 83% of the pairs whose measurements differ by over 30%."}], "members": [{"member": "tension along [0 0 1]", "r2SCAN": 32.5, "PBEsol": 35.0, "RPBE": 32.5}, {"member": "tension along [1 0 0]", "note": "In r²SCAN the path becomes unstable at about 23.0% strain and 37.5 GPa, which is 91% of its highest stress, by a soft phonon at q = (0.5, 0.5, 0). Beyond that the crystal would leave this path. It may fail there, or turn into a less symmetric form that carries more, which wasn't followed.", "r2SCAN": 36.3, "PBEsol": 32.5, "RPBE": 35.0}, {"member": "tension along [1 1 0]", "note": "In r²SCAN the path becomes unstable at very roughly 13.5% strain and 30.9 GPa, which is 90% of its highest stress, by a long elastic wave that runs along about (1, 0, 0) in x, y and z and moves the atoms along (0, 0, 1). The tests place it only between 30.0 and 32.4 GPa. Beyond that the crystal would leave this path. It may fail there, or turn into a less symmetric form that carries more, which wasn't followed.", "r2SCAN": 20.0, "PBEsol": 20.0, "RPBE": 20.0}, {"member": "shear on (0 0 1) along [0 1 0]", "r2SCAN": 21.0, "PBEsol": 21.0, "RPBE": 21.0}, {"member": "shear on (0 0 1) along [1 1 0]", "r2SCAN": 21.0, "PBEsol": 21.0, "RPBE": 21.0}, {"member": "shear on (0 1 0) along [1 0 0]", "note": "In r²SCAN the path becomes unstable at very roughly 14.8% strain and 22.4 GPa, which is 87% of its highest stress, by a long elastic wave that runs along about (0, -1, 0) in x, y and z and moves the atoms along (0.8, 0, 0.6), or else by a phonon at Γ, which is imaginary in the same test. The tests place it only between 21.7 and 24.5 GPa. Beyond that the crystal would leave this path. It may fail there, or turn into a less symmetric form that carries more, which wasn't followed.", "r2SCAN": 21.0, "PBEsol": 21.0, "RPBE": 21.0}], "agreement": {"margin": 2.0, "all methods": {"on_each_member's_sign": {"agree": 6, "disagree": 0}, "on_each_pair's_order": {"agree": 8, "disagree": 1, "too_close_to_tell": 6}}, "PBEsol against r2SCAN": {"on_each_member's_sign": {"agree": 6, "disagree": 0}, "on_each_pair's_order": {"agree": 8, "disagree": 1, "too_close_to_tell": 6}, "mean_difference": -0.217, "mean_absolute_difference_as_percent_of_the_mean_size": 4.2, "mean_absolute_difference_in_changes_between_members_as_percent_of_their_mean_size": 27.2}, "RPBE against r2SCAN": {"on_each_member's_sign": {"agree": 6, "disagree": 0}, "on_each_pair's_order": {"agree": 9, "disagree": 0, "too_close_to_tell": 6}, "mean_difference": -0.217, "mean_absolute_difference_as_percent_of_the_mean_size": 0.9, "mean_absolute_difference_in_changes_between_members_as_percent_of_their_mean_size": 5.6}}}]}